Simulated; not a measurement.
{"property": "local vibrational modes of a defect", "host": "silicon", "formula": "Si", "defect": "Au on a site of Si paired with B on a site of Si", "symbol": "Au_Si–B_Si", "charge": "0", "space_group_of_the_host": "Fd-3m", "series": ["Local modes of B on a site of Si paired with another defect, in silicon", "Local modes of Au_Si–B_Si in silicon, by charge", "Local modes of Au_Si–B_Si(0) across hosts"], "method": "Every value is calculated by DFT, and not measured, in the plane-wave PAW program VASP 6.6.1, and is in the meta-GGA r²SCAN unless it's under another method's name. The cell has 216 sites, on the lattice of r²SCAN in our DFT code, with one mean-value k-point, a cutoff of 500 eV and the PAW files Au_sv_GW, B_GW and Si. Each run began with a rough one in PBEsol. The form and spin that it starts from were the lowest at this charge in HSE06, in a search of many sites, shapes and spins in our DFT code, on an earlier build, in which this charge is stable for some Fermi levels. That leaves out states whose carrier spreads into the host's bands. Such a search misses a lower form in about 4% of cases. r²SCAN relaxed that start, and moved the light atom (B#1) by ±0.02 Å along three axes. The other force constants began as the perfect supercell's in r²SCAN, with guessed springs for new bonds. Those that a local mode needs were then calculated, by further moves along it, until at least 95% of it lay along calculated moves. That analysis is by our own code. To compare methods, r²SCAN, the screened hybrid HSE06 and the GGAs PBEsol and RPBE were each set to relax the defect in a cell of 64 sites with one k-point, and to move it there along the highest of those modes, up to three (only the highest of a degenerate set), allowing for a small change in their shape. All keep that one lattice. Each method's own would change its values. There is no dispersion term, spin–orbit coupling, temperature or zero-point expansion of the lattice.", "lab_check": "For modes of heavier atoms, r²SCAN passed a check against 45 measured lines in semiconductors, with none in an oxide. It found no mode for one. Its harmonic values of the rest were 2.0% off on average and 9% at worst, and its changes between defects in one host were 8% off, with the right sign in 269 of the 270 that were over 3%. HSE06 was about 2% off, and PBEsol and RPBE 3 to 4% too low. Over both H and heavier atoms, 45 isotope shifts were 4.6% off. Most of the measured lines were read in abstracts, reviews and tables, and no mode in a gap of the host's bands was among them.", "known_error": "In four defects in silicon, a 2×2×2 k-mesh changed the local modes in this cell by at most 1.3%. But it changed the two of H beside Pt by 6% and 25%, and H beside Ag didn't converge on it, so a defect with a deep level and a soft bond can be much further off. Harder PAW files at 950 eV changed 115 defects' modes by 0.5% on average and 7% at most. Moving every atom changed three defects' by at most 0.2%. A mode near a band's edge can count as local in one cell and not in another, and one can be missed if it's weakly localised, above all in a gap, or if it lies mostly on a displaced neighbour. Under 1,000 cm⁻¹ HSE06's values, which come from its forces, are now and then rough. ", "definitions": "A local mode here lies outside the perfect crystal's phonon bands (over 1% above their top, or in a gap and 2.5% clear of them), and has at least 30% of its kinetic energy on the light atoms and their neighbours. The defect's other atoms may have modes of their own, which are given apart, and only where they were calculated and lie over 2% above the bands. The point group is that of the atoms within about 3 Å of the defect, to 0.05 Å. Modes that it makes degenerate are given as one, at their mean, since the cell's shape and its k-points can split them, and can lower the point group too. Wavenumbers are harmonic unless they're called anharmonic, and are for each element's commonest isotope. Whether a mode shows in infrared absorption or Raman scattering isn't calculated. A light atom's force constants and own wavenumbers are with every other atom held, along its three principal axes, and aren't lines of a spectrum. Its quartiles are those of the wavenumbers among which its kinetic energy along that axis is shared once all atoms move. Inside the host's bands these are rough, since they rest mostly on the perfect crystal's force constants, and are no sharp lines. A small v is a vacancy.", "notes": ["In the search another spin lay within about 0.1 eV, so its spin is undecided.", "In r²SCAN an empty level lies only 0.20 eV above a filled one of the same spin, which can soften its modes too much.", "At this structure r²SCAN puts a net spin of 0 μB lower, by 0.13 eV, so this may not be its lowest state."], "structure_in_r²SCAN": {"shape": "One B lies on a 4-fold site of Si, with 3 Si at 2.05 to 2.06 Å and 1 Au at 2.28 Å. One Au lies 0.33 Å from a 4-fold site of Si, with 1 B at 2.28 Å and 3 Si at 2.46 to 2.47 Å. Those two atoms are 2.28 Å apart.", "point_group": "Cs, but within 0.15 Å of C3v", "atoms_Å": {"B#1": "0.000 0.000 0.000", "Si#2": "1.349 -1.081 1.103", "Si#3": "-1.104 -1.081 -1.351", "Si#4": "-1.096 1.359 1.095", "Au#5": "1.307 1.329 -1.308"}, "largest_force_left_eV/Å": 0.01}, "electrons_in_r²SCAN": {"net_spin_μB": 2, "moments_in_the_atoms'_spheres_μB": {"B#1": 0.17, "Au#5": 0.19}, "least_gap_within_one_spin_at_the_k_point_eV": 0.2, "energies_of_other_net_spins_above_it_unrelaxed_with_64_sites_and_one_k_point_eV": {"0 μB, with every electron paired (opposed spins weren't tried, and may lie lower)": -0.13, "4 μB": 0.86}}, "top_of_the_host's_phonon_bands_in_r²SCAN": "519 cm⁻¹, from the force constants of a perfect cell of 216 sites.", "local_modes": [{"r²SCAN_wavenumber_cm⁻¹": 643, "degeneracy": 1, "lies": "24% above the host's phonon bands", "shares_of_its_kinetic_energy": {"B#1": 0.78, "Si#2": 0.11, "Si#3": 0.09}, "moves_for_a_longest_of_1": {"B#1": "-0.73 0.07 -0.68", "Si#2": "0.17 -0.10 0.13", "Si#3": "0.13 0.08 0.15"}, "changes_of_bonds_with_those_moves": {"B#1–Si#2": 1.12, "B#1–Si#3": -1.02}, "direction_of_B#1's_move": "4° from a ⟨110⟩ direction", "isotopes_in_r²SCAN": [{"change": "¹⁰B in place of ¹¹B at B#1", "wavenumber_cm⁻¹": 668, "shift_cm⁻¹": 24.7}], "by_method_with_64_sites_and_one_k_point_cm⁻¹": {"r²SCAN": 658, "HSE06": 672, "PBEsol": 649, "RPBE": 656}, "methods'_range_as_%_of_their_mean": 3.4}, {"r²SCAN_wavenumber_cm⁻¹": 609, "degeneracy": 1, "lies": "17% above the host's phonon bands", "shares_of_its_kinetic_energy": {"B#1": 0.76, "Si#4": 0.13, "Si#3": 0.06, "Si#2": 0.04}, "moves_for_a_longest_of_1": {"B#1": "0.33 -0.84 -0.44", "Si#2": "-0.08 0.11 -0.03", "Si#3": "0.06 0.12 0.11", "Si#4": "-0.14 0.17 0.14"}, "changes_of_bonds_with_those_moves": {"B#1–Si#2": -0.55, "B#1–Si#3": -0.72, "B#1–Si#4": 1.22}, "direction_of_B#1's_move": "22° from a ⟨111⟩ direction", "isotopes_in_r²SCAN": [{"change": "¹⁰B in place of ¹¹B at B#1", "wavenumber_cm⁻¹": 631, "shift_cm⁻¹": 22.6}, {"change": "³⁰Si in place of ²⁸Si at Si#4", "wavenumber_cm⁻¹": 606, "shift_cm⁻¹": -2.6}], "by_method_with_64_sites_and_one_k_point_cm⁻¹": {"r²SCAN": 637, "HSE06": 648, "PBEsol": 632, "RPBE": 640}, "methods'_range_as_%_of_their_mean": 2.4}], "light_atoms_in_r²SCAN": [{"atom": "B#1", "neighbours_Å": {"Si#2": 2.05, "Si#3": 2.052, "Si#4": 2.061, "Au#5": 2.277}, "principal_axes": [{"axis": "0.73 -0.07 0.68", "force_constant_eV/Å²": 13.8, "own_wavenumber_cm⁻¹": 583, "quartiles_cm⁻¹": [640, 640, 640]}, {"axis": "0.33 -0.84 -0.43", "force_constant_eV/Å²": 12.1, "own_wavenumber_cm⁻¹": 546, "quartiles_cm⁻¹": [610, 610, 610]}, {"axis": "-0.60 -0.54 0.59", "force_constant_eV/Å²": 7.03, "own_wavenumber_cm⁻¹": 417, "quartiles_cm⁻¹": [400, 440, 440]}]}], "bonds_by_method_with_64_sites_and_one_k_point_Å": {"mean from B#1 to Si#2, Si#3 and Si#4": {"r²SCAN": 2.055, "HSE06": 2.052, "PBEsol": 2.047, "RPBE": 2.049}}, "host_crystal": {"primitive_cell_Å": ["0.0000 2.7221 -2.7221", "-2.7221 -2.7221 0.0000", "0.0000 2.7221 2.7221"], "supercell_matrices": {"216 sites": [[-3, -6, -3], [-3, 0, 3], [-3, 0, -3]], "64 sites": [[-2, -4, -2], [-2, 0, 2], [-2, 0, -2]]}}, "run_times": ["r²SCAN relaxation, force constants and local modes, in VASP, in the main cell (216 atoms): 12,181 s on 32 vCPUs (AMD EPYC).", "r²SCAN relaxation and displacements, in VASP, in the small cell (64 atoms): 757 s on 16 vCPUs (AMD EPYC).", "HSE06 relaxation and displacements, in VASP, in the small cell (64 atoms): 882 s on 32 vCPUs (AMD EPYC).", "PBEsol relaxation and displacements, in VASP, in the small cell (64 atoms): 275 s on 16 vCPUs (AMD EPYC).", "RPBE relaxation and displacements, in VASP, in the small cell (64 atoms): 197 s on 16 vCPUs (AMD EPYC).", "r²SCAN single point at another spin, in VASP, in the small cell, 2 runs (64 atoms): 42 to 64 s each on 16 vCPUs (AMD EPYC)."]}